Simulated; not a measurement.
{"material": "P6₃/mcm Y₅Ge₃(0001) on P-3m1 Ge₂Sb₂Te₅(0001)", "family": "metals on semiconductors and insulators", "design": {"substrate": "Ge2Sb2Te5", "film": "Y5Ge3", "fit": 1}, "method": "One abrupt interface between two stoichiometric slabs in vacuum, at 0 K, with the film strained to the substrate. Indices are on the axes of each space group's standard setting. Each crystal was relaxed beforehand in r²SCAN+rVV10 in VASP. The learned potential PET-MAD ranked its faces and endings, and with D3 chose the arrangement, and but for magnetic metals and some other magnets set the film's thinning and inner displacements and each slab's far face, which DFT holds as they are. r²SCAN+rVV10 in our DFT code (PAW, 480 eV, dipole correction) relaxed up to 6 Å on each side of the interface, and the same atoms of each slab alone, for up to three pairs of endings. The values are those of the pair with the highest work of separation less the cost of its two cuts, which is the potential's less what the bare slabs gain in DFT. Band edges are those of the unstrained bulk crystals in HSE06, plus any spin–orbit shift from r²SCAN in VASP, lined up by the atoms' potentials in each slab's middle, and followed to the interface along any field there.", "check_against_measurements": {"summary": "The barriers were compared with published measurements on 249 pairs, whatever face was measured and with a pair's two barriers related by its measured gap, and were 0.45 eV off for electrons and 0.53 for holes (root mean square), with the largest misses on wide gaps. Their differences between two substrates under one metal beat predicting none, though for electrons only narrowly without the gaps of over 5 eV, but those between two metals on one substrate didn't: they were 0.44 eV off against 0.38, though 70% of those measured at 0.2 eV or more had the right sign. The works were compared with those of 62 pairs, mostly from liquid drops on ceramics or glass and then raised by 28% (the median by which the solid metals' calculated surface energies exceed their liquids' measured surface tensions), and were 0.76 J/m² too high on average, most of all on nitrides, SiC and diamond, and their differences were worse than predicting none (1.04 against 0.54 J/m²). The dipole is unchecked. Where two metals' barriers were calculated to differ by 0.65 eV or more, the measured difference was typically a third of that, so a ranking of metals is the calculation's, and may not hold in real contacts. The 25 electron barriers that were calculated at 0.6 eV or less, with 1.5 eV or more for holes, were 0.5 eV too low on average. About a fifth of the library was added after this comparison: most of its magnets, ordered alloys and semimetals, every crystal of over 24 atoms, and those with Pr, Nd or a noble gas. Eleven electron barriers with those metals, seven of them Cr's, were then 0.77 eV off, or 0.43 without Cr on BN, which was 2.2 eV too low. Three more were stopped unfinished.", "properties": {"electron barrier": {"bar": "missed, with an error in a change of substrate of 0.63 eV, against a bar of 0.40 and 1.31 for predicting no change", "least_change_taken_as_resolved": "0.65 eV"}, "hole barrier": {"bar": "missed, with an error in a change of substrate of 0.80 eV, against a bar of 0.40 and 1.71 for predicting no change", "least_change_taken_as_resolved": "0.8 eV"}}, "failed": {"a barrier's change between two metals on one substrate": "an error of 0.44 eV, against a bar of 0.40 and 0.38 for predicting no change", "work of separation": "an error in a change of 1.04 J/m², against a bar of 0.45 and 0.54 for predicting no change"}}, "known_limit": "Against measurements of liquid metals on crystals with a gap, this method's works of separation did worse than predicting no change. They are those of ideal, clean faces, and can be many times the measured ones, above all on diamond, SiC and nitrides.", "warnings": ["Spin–orbit coupling may close or invert Ge₂Sb₂Te₅'s gap, which these edges don't allow for, so they may be out by a few tenths of an eV.", "Ge₂Sb₂Te₅ is a small ordered cell, which stands for a crystal whose mixed atoms are usually disordered. Its gap and band edges may differ from a random one's by a few tenths of an eV.", "Nothing tests how far the two crystals would react in time, or whether this interface could be grown. Other faces, endings or oxygen contents can give very different values."], "caution": "Some of these results are doubtful; see the notes after them.", "substrate": {"formula": "Ge2Sb2Te5", "space_group": "P-3m1", "lattice_lengths_A": [4.243, 4.243, 17.33], "face": "(0001)", "cells_in_the_ending": 1, "outer_planes_before_relaxing": "Te, Sb at 1.7 Å", "on_the_relaxed_bare_face": "each element's outermost atom lies at a depth of 0.0 Å for Te, 1.7 Å for Sb and 5.4 Å for Ge", "hse06_gap_eV": 0.33, "r2scan_rvv10_gap_without_spin_orbit_coupling_eV": 0.37, "spin_orbit_coupling_included": true, "bare_ionisation_energy_eV": 4.68, "bare_electron_affinity_eV": 4.35}, "film": {"formula": "Y5Ge3", "space_group": "P6_3/mcm", "lattice_lengths_A": [8.473, 8.473, 6.415], "face": "(0001)", "cells_in_the_ending": 1, "outer_planes_before_relaxing": "Y₂, Y₃Ge₃ at 1.6 Å", "on_the_relaxed_bare_face": "each element's outermost atom lies at a depth of 0.0 Å for Y and 1.4 Å for Ge", "note": "The lattice lengths are the unstrained crystal's, and the bare levels the strained film's.", "bare_work_function_eV": 2.44}, "fit": "1 cell of Y₅Ge₃(0001) on 4 of Ge₂Sb₂Te₅(0001), with [2-1-10] along [11-20], in 62.4 Å² and 104 atoms; the film is strained by +0.1% and +0.1% in the plane and +0.0% along its normal", "values": {"electron_barrier_eV": 0.28, "hole_barrier_eV": 0.05, "work_of_separation_J_per_m2": 2.37, "shortest_distance_across_A": 2.98, "interface_dipole_eV": -2.19}, "standard_errors": {"electron_barrier_eV": 0.2, "hole_barrier_eV": 0.2, "interface_dipole_eV": 0.2}, "definitions": {"electron_barrier_eV": "The substrate's conduction edge less the Fermi level.", "hole_barrier_eV": "The Fermi level less the substrate's valence edge.", "work_of_separation_J_per_m2": "The energy to part the interface into two relaxed slabs, with the film still strained.", "shortest_distance_across_A": "The shortest distance between an atom of the substrate and one of the film.", "interface_dipole_eV": "How far joining raises the film's levels against the substrate's, from where a common vacuum level puts them.", "standard_errors": "Rough allowances for tied endings, a field in a slab, charge in r²SCAN's bands or a semimetal's gap on the k-mesh. They aren't statistical, and leave out the method's own error."}, "search": ["the learned potential PET-MAD, with D3's dispersion, relaxed 32 placings of 3 pairs of endings, and has a work of separation of 2.23 J/m² for this one", "Ge₂Sb₂Te₅ ends, before relaxing and in one cell of its face, in Te, Sb at 1.7 Å", "Y₅Ge₃ ends, before relaxing and in one cell of its face, in Y₂, Y₃Ge₃ at 1.6 Å"], "other_endings": ["in the same DFT with Y₅Ge₃ ending in Y, Y₃Ge₃ at 1.6 Å (the cut goes through a plane of Y₂, and leaves it partly filled, with Y), which ranks 0.85 J/m² behind: electron barrier 0.41 eV, hole barrier −0.08 eV, dipole −2.33 eV and work of separation 1.57 J/m², with a bare work function of 2.43 eV for Y₅Ge₃ and Ge–Te nearest across (its joined cell's furthest atom, of Te, moved 2.24 Å; less sure, for charge in r²SCAN's own bands, a negative barrier, a rearranged joined cell and the start of a reaction or of mixing)", "in the same DFT with Y₅Ge₃ ending in Y₃Ge₃, Y₂ at 1.6 Å, which ranks 1.57 J/m² behind: electron barrier −0.18 eV, hole barrier 0.51 eV, dipole −0.46 eV and work of separation 0.81 J/m², with a bare work function of 3.71 eV for Y₅Ge₃ and Ge–Te nearest across (its joined cell's furthest atom, of Te, moved 0.38 Å; less sure, for charge in r²SCAN's own bands and a negative barrier)"], "bonding": "shortest distance across 2.98 Å (Y–Te, the film's atom first); contacts within 1.17 times their covalent radii and 0.7 Å of both atoms' shortest: Y–Te 19.2 per nm² at 2.98–3.30 Å", "structure": {"cell_A": [[8.487, 0.0, 0.0], [-4.243, 7.35, 0.0], [0.0, 0.0, 60.48]], "symbols": "Te Sb Te Ge Te Ge Te Sb Te Te Sb Te Ge Te Ge Te Sb Te Te Sb Te Ge Te Ge Te Sb Te Te Sb Te Ge Te Ge Te Sb Te Te Sb Te Ge Te Ge Te Sb Te Te Sb Te Ge Te Ge Te Sb Te Te Sb Te Ge Te Ge Te Sb Te Te Sb Te Ge Te Ge Te Sb Te Y Y Y Ge Ge Ge Y Y Y Y Y Ge Ge Ge Y Y Y Y Y Ge Ge Ge Y Y Y Y Y Ge Ge Ge Y Y", "substrate_atoms": 72, "positions_from_the_learned_potential_A": [[2.12, 1.23, 7.6], [0.01, 0.0, 9.31], [0.0, 2.45, 11.32], [2.12, 1.22, 12.98], [0.0, 0.0, 14.7], [0.0, 2.45, 16.42], [2.12, 1.22, 18.08], [0.0, 0.0, 20.11], [0.0, 2.45, 21.81], [2.12, 1.22, 24.92], [0.0, 0.0, 26.63], [0.0, 2.45, 28.66], [2.12, 1.22, 30.31], [0.0, 0.0, 32.03], [0.0, 2.45, 33.75], [2.13, 1.22, 35.3], [-3.11, 6.81, 37.92], [0.48, 2.83, 38.99], [0.0, 4.9, 7.6], [-2.12, 3.68, 9.31], [-2.12, 6.13, 11.32], [0.0, 4.9, 12.98], [-2.12, 3.67, 14.7], [-2.12, 6.12, 16.42], [0.0, 4.9, 18.08], [-2.12, 3.67, 20.11], [-2.12, 6.12, 21.81], [0.0, 4.9, 24.92], [-2.12, 3.67, 26.63], [-2.12, 6.12, 28.66], [0.0, 4.9, 30.31], [-2.12, 3.67, 32.03], [-2.12, 6.12, 33.75], [-0.06, 4.94, 35.47], [-2.13, 4.11, 37.3], [-2.04, 6.6, 40.6], [6.37, 1.23, 7.6], [4.25, 0.0, 9.31], [4.25, 2.45, 11.32], [6.36, 1.22, 12.98], [4.24, 0.0, 14.7], [4.24, 2.45, 16.42], [6.36, 1.22, 18.08], [4.24, 0.0, 20.11], [4.24, 2.45, 21.81], [6.36, 1.22, 24.92], [4.24, 0.0, 26.63], [4.24, 2.45, 28.66], [6.36, 1.22, 30.31], [4.24, 0.0, 32.03], [4.24, 2.45, 33.75], [6.34, 1.16, 35.42], [0.77, 7.08, 37.48], [5.19, 2.05, 40.07], [4.25, 4.9, 7.6], [2.13, 3.68, 9.31], [2.12, 6.13, 11.32], [4.24, 4.9, 12.98], [2.12, 3.67, 14.7], [2.12, 6.12, 16.42], [4.24, 4.9, 18.08], [2.12, 3.67, 20.11], [2.12, 6.12, 21.81], [4.24, 4.9, 24.92], [2.12, 3.67, 26.63], [2.12, 6.12, 28.66], [4.24, 4.9, 30.31], [2.12, 3.67, 32.03], [2.12, 6.12, 33.75], [4.19, 4.82, 35.41], [2.93, 5.21, 38.17], [2.26, 5.63, 41.19], [0.21, 6.17, 52.87], [7.91, 0.82, 52.88], [3.67, 4.18, 52.88], [-2.79, 6.17, 52.75], [0.92, 3.41, 52.75], [5.17, 1.58, 52.75], [-1.73, 3.72, 51.5], [2.51, 1.27, 51.5], [4.61, 6.17, 49.79], [1.47, 4.36, 49.79], [5.72, 0.63, 49.79], [-0.81, 6.17, 49.81], [-0.06, 1.7, 49.81], [4.18, 3.29, 49.81], [2.52, 1.27, 48.2], [-1.73, 3.72, 48.2], [0.44, 6.21, 46.68], [7.8, 0.63, 46.47], [3.59, 4.4, 46.68], [-2.62, 6.2, 46.6], [0.87, 3.31, 46.64], [5.1, 1.74, 46.67], [-1.81, 3.71, 44.9], [2.6, 1.26, 44.88], [4.69, 6.24, 43.08], [1.51, 4.46, 43.87], [5.65, 0.73, 42.86], [-0.8, 6.13, 43.67], [-0.01, 1.82, 43.32], [4.18, 3.29, 43.57], [2.4, 2.27, 41.21], [-1.12, 3.8, 41.34]], "relaxed_positions_A": [[2.12, 1.23, 7.6], [0.01, 0.0, 9.31], [0.0, 2.45, 11.32], [2.12, 1.22, 12.98], [0.0, 0.0, 14.7], [0.0, 2.45, 16.42], [2.12, 1.22, 18.08], [0.0, 0.0, 20.11], [0.0, 2.45, 21.81], [2.12, 1.22, 24.92], [0.0, 0.0, 26.63], [0.0, 2.45, 28.66], [2.12, 1.22, 30.31], [0.0, 0.0, 32.03], [0.0, 2.45, 33.75], [2.14, 1.25, 35.26], [-3.1, 6.81, 37.97], [0.4, 2.8, 39.0], [0.0, 4.9, 7.6], [-2.12, 3.68, 9.31], [-2.12, 6.13, 11.32], [0.0, 4.9, 12.98], [-2.12, 3.67, 14.7], [-2.12, 6.12, 16.42], [0.0, 4.9, 18.08], [-2.12, 3.67, 20.11], [-2.12, 6.12, 21.81], [0.0, 4.9, 24.92], [-2.12, 3.67, 26.63], [-2.12, 6.12, 28.66], [0.0, 4.9, 30.31], [-2.12, 3.67, 32.03], [-2.12, 6.12, 33.75], [-0.03, 4.91, 35.49], [-2.11, 4.11, 37.31], [-2.13, 6.63, 40.66], [6.37, 1.23, 7.6], [4.25, 0.0, 9.31], [4.25, 2.45, 11.32], [6.36, 1.22, 12.98], [4.24, 0.0, 14.7], [4.24, 2.45, 16.42], [6.36, 1.22, 18.08], [4.24, 0.0, 20.11], [4.24, 2.45, 21.81], [6.36, 1.22, 24.92], [4.24, 0.0, 26.63], [4.24, 2.45, 28.66], [6.36, 1.22, 30.31], [4.24, 0.0, 32.03], [4.24, 2.45, 33.75], [6.37, 1.13, 35.45], [0.84, 6.99, 37.47], [5.21, 1.97, 40.1], [4.25, 4.9, 7.6], [2.13, 3.68, 9.31], [2.12, 6.13, 11.32], [4.24, 4.9, 12.98], [2.12, 3.67, 14.7], [2.12, 6.12, 16.42], [4.24, 4.9, 18.08], [2.12, 3.67, 20.11], [2.12, 6.12, 21.81], [4.24, 4.9, 24.92], [2.12, 3.67, 26.63], [2.12, 6.12, 28.66], [4.24, 4.9, 30.31], [2.12, 3.67, 32.03], [2.12, 6.12, 33.75], [4.21, 4.82, 35.4], [3.01, 5.14, 38.12], [2.22, 5.63, 41.21], [0.21, 6.2, 52.92], [7.91, 0.85, 52.92], [3.67, 4.21, 52.92], [-2.79, 6.2, 52.8], [0.92, 3.44, 52.79], [5.16, 1.61, 52.79], [-1.73, 3.75, 51.54], [2.51, 1.3, 51.54], [4.6, 6.2, 49.84], [1.47, 4.39, 49.84], [5.72, 0.66, 49.83], [-0.81, 6.2, 49.85], [-0.06, 1.73, 49.86], [4.18, 3.32, 49.85], [2.51, 1.3, 48.25], [-1.73, 3.75, 48.25], [0.44, 6.23, 46.7], [7.8, 0.65, 46.54], [3.58, 4.42, 46.71], [-2.61, 6.23, 46.63], [0.86, 3.32, 46.67], [5.1, 1.77, 46.7], [-1.79, 3.72, 44.92], [2.57, 1.3, 44.89], [4.65, 6.25, 43.19], [1.47, 4.45, 43.87], [5.65, 0.73, 42.94], [-0.82, 6.15, 43.71], [-0.02, 1.85, 43.31], [4.2, 3.29, 43.57], [2.41, 2.34, 41.17], [-1.17, 3.84, 41.32]], "largest_force_eV_per_A": 0.018}, "notes_on_the_results": {"warnings": ["The Fermi level has reached r²SCAN's own valence band, whose carriers hold it back, so the barriers are less sure. The edges are read just behind the relaxed atoms.", "The joined cell has rearranged, moving an atom of Te in Ge₂Sb₂Te₅ by 2.1 Å and an atom of Y in Y₅Ge₃ by 1.2 Å, and another search could end elsewhere.", "The crystals have begun to react or mix, and the values include that. These atoms have lost at least half of their shortest bonds to their own crystal, and are bonded to the other: 2 Te of Ge₂Sb₂Te₅ (from Sb to Y)."]}, "run_times": ["structure search with the learned potential PET-MAD and D3 (104 atoms): 273 s on 16 vCPUs (AMD EPYC).", "r²SCAN+rVV10 potentials and edges of a bulk crystal in our DFT code (9 atoms): 9 s on 16 vCPUs (AMD EPYC).", "HSE06 band edges of a bulk crystal in our DFT code (9 atoms): 17 s on 16 vCPUs (AMD EPYC).", "r²SCAN+rVV10 relaxation of a slab in our DFT code, 7 runs (32 to 104 atoms): 47 to 1,023 s each on 16 vCPUs (AMD EPYC, Intel Xeon).", "r²SCAN+rVV10 single point of a slab in our DFT code, 7 runs (32 to 104 atoms): 26 to 384 s each on 16 vCPUs (AMD EPYC, Intel Xeon)."]}